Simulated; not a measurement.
{"material": "amorphous Si₅₃Al₃₉Ti₈ oxide", "family": "silicate, aluminate and oxynitride glasses", "design": {"Al": 39, "Mg": 0, "Sr": 0, "La": 0, "Y": 0, "Sc": 0, "Ta": 0, "Ti": 8, "nitrogen": 0}, "nominal_atomic_percent": {"Si": 18.89, "Al": 13.9, "Ti": 2.85, "O": 64.35}, "method": "One small cell of this glass, which a learned potential quenched from the melt. r²SCAN in the DFT code relaxed the atoms without spin, in a cell whose volume the potential had set, and HSE06 was run on the result. A gap lies between a cell's highest filled and lowest empty levels at Γ, so tail and defect states count. The formation energy is from the elements' crystals and O₂ and N₂ molecules, with no correction. The quench is many orders of magnitude faster than any real melt's, and the glass has no hydrogen or pores, so a deposited film may be denser or lighter. This composition may crystallise or unmix when it is really melted.", "check_against_measurements": "None of these values has been checked against measurements.", "atoms_in_the_cell": {"Al": 12, "O": 52, "Si": 15, "Ti": 2}, "shows_crystalline_order": false, "formation_energy_ev_per_atom": -2.985, "r2scan_gap_ev": 2.56, "hse06_gap_ev": 3.933, "relaxation": {"converged": true, "steps": 9, "energy_change_ev": -0.134, "largest_force_left_ev_per_angstrom": 0.037}, "structure_from_the_learned_potential": {"cubic_cell_side_angstrom": 10.441, "positions_angstrom": {"Al": [[0.631, 0.873, 7.655], [9.68, 8.1, 5.251], [9.426, 1.703, 10.023], [1.926, 9.483, 5.541], [8.183, 9.167, 9.597], [4.046, 5.281, 7.711], [0.583, 8.33, 8.104], [4.351, 2.229, 8.367], [0.083, 5.671, 6.001], [5.961, 10.374, 2.671], [4.7, 3.422, 5.322], [2.169, 8.319, 0.506]], "O": [[6.767, 9.101, 8.586], [4.889, 5.109, 0.726], [8.572, 9.334, 5.64], [10.401, 5.287, 9.396], [7.028, 1.312, 2.804], [5.578, 0.969, 8.82], [5.633, 7.689, 5.268], [0.982, 3.105, 3.105], [1.47, 2.202, 6.882], [6.945, 5.552, 5.448], [1.921, 1.532, 1.254], [6.929, 0.645, 6.718], [5.507, 0.334, 0.983], [3.312, 7.203, 1.174], [5.326, 6.474, 7.655], [1.053, 8.675, 1.766], [6.426, 2.732, 0.047], [7.684, 5.043, 9.233], [7.953, 0.574, 10.097], [6.614, 8.8, 2.55], [0.188, 0.5, 2.92], [8.148, 8.146, 0.525], [9.177, 8.588, 2.959], [2.407, 0.621, 5.028], [0.596, 1.017, 9.447], [4.868, 3.923, 8.569], [4.083, 2.257, 6.599], [9.427, 6.408, 4.736], [1.278, 5.029, 4.915], [1.499, 7.416, 9.433], [6.118, 2.922, 4.639], [9.801, 2.233, 1.167], [0.628, 8.924, 4.46], [3.03, 3.153, 4.652], [2.975, 4.934, 2.719], [4.466, 5.07, 5.909], [3.041, 1.841, 9.335], [5.02, 10.104, 4.139], [9.46, 0.829, 7.203], [3.208, 8.42, 5.264], [9.477, 4.81, 7.063], [4.796, 9.699, 6.814], [2.239, 5.09, 0.217], [9.679, 8.99, 8.85], [1.375, 9.716, 7.232], [0.244, 7.36, 6.643], [9.143, 2.972, 8.944], [8.483, 1.562, 4.929], [2.366, 5.398, 8.041], [2.555, 9.819, 10.196], [7.72, 6.424, 2.522], [8.259, 3.712, 3.497]], "Si": [[5.672, 6.311, 6.074], [8.411, 0.438, 6.085], [1.981, 4.175, 3.772], [1.497, 5.731, 9.375], [3.401, 5.612, 1.264], [7.883, 8.005, 2.079], [7.454, 2.331, 3.945], [2.604, 1.969, 5.807], [2.104, 0.905, 10.215], [6.042, 10.185, 7.692], [6.376, 1.108, 10.362], [0.184, 9.342, 2.899], [9.16, 4.523, 8.612], [4.69, 9.032, 5.276], [0.579, 1.874, 2.123]], "Ti": [[6.12, 4.424, 9.966], [8.032, 5.427, 3.982]]}}, "structure_relaxed_by_dft": {"cubic_cell_side_angstrom": 10.441, "positions_angstrom": {"Al": [[0.625, 0.88, 7.641], [9.689, 8.098, 5.117], [9.427, 1.709, 10.017], [1.947, 9.458, 5.528], [8.196, 9.133, 9.64], [4.017, 5.284, 7.689], [0.554, 8.328, 8.058], [4.355, 2.222, 8.379], [0.087, 5.663, 5.987], [5.963, 10.412, 2.697], [4.714, 3.439, 5.332], [2.151, 8.323, 0.46]], "O": [[6.772, 9.094, 8.638], [4.871, 5.136, 0.705], [8.669, 9.347, 5.667], [10.373, 5.303, 9.379], [7.027, 1.362, 2.77], [5.605, 0.986, 8.827], [5.687, 7.736, 5.309], [0.977, 3.074, 3.101], [1.482, 2.199, 6.861], [6.933, 5.552, 5.517], [1.907, 1.466, 1.264], [6.944, 0.582, 6.706], [5.51, 0.327, 0.979], [3.265, 7.205, 1.193], [5.272, 6.503, 7.676], [0.968, 8.721, 1.652], [6.424, 2.745, 0.04], [7.645, 5.057, 9.206], [7.964, 0.571, 10.124], [6.64, 8.848, 2.607], [0.141, 0.492, 2.934], [8.215, 8.156, 0.606], [9.195, 8.538, 3.069], [2.449, 0.598, 5.018], [0.6, 1.025, 9.437], [4.863, 3.928, 8.558], [4.085, 2.269, 6.603], [9.434, 6.368, 4.707], [1.29, 5.005, 4.902], [1.5, 7.403, 9.393], [6.123, 2.912, 4.656], [9.807, 2.228, 1.162], [0.709, 8.885, 4.395], [3.047, 3.132, 4.641], [2.955, 4.917, 2.692], [4.466, 5.089, 5.91], [3.04, 1.853, 9.347], [5.05, 10.154, 4.193], [9.445, 0.899, 7.221], [3.25, 8.403, 5.289], [9.46, 4.809, 7.048], [4.789, 9.702, 6.865], [2.246, 5.074, 0.175], [9.679, 8.984, 8.858], [1.342, 9.72, 7.196], [0.256, 7.356, 6.589], [9.112, 2.988, 8.957], [8.481, 1.545, 4.91], [2.328, 5.357, 8.007], [2.58, 9.813, 10.147], [7.65, 6.446, 2.602], [8.251, 3.731, 3.509]], "Si": [[5.671, 6.352, 6.11], [8.435, 0.443, 6.091], [1.983, 4.146, 3.756], [1.48, 5.724, 9.348], [3.373, 5.613, 1.24], [7.88, 8.018, 2.147], [7.464, 2.341, 3.941], [2.618, 1.945, 5.797], [2.102, 0.89, 10.21], [6.062, 10.166, 7.722], [6.397, 1.103, 10.379], [0.193, 9.325, 2.874], [9.137, 4.532, 8.603], [4.712, 9.064, 5.315], [0.57, 1.84, 2.121]], "Ti": [[6.101, 4.423, 9.954], [7.993, 5.431, 4.028]]}}, "run_times": ["a learned potential's quench at 7 K/ps in LAMMPS, 4 melts to a run, 4 runs (401 atoms): 2,670 to 2,719 s each on 4 vCPUs (Intel Xeon).", "a learned potential's quench of 6 small cells in LAMMPS (81 atoms): 213 s on 4 vCPUs (AMD EPYC).", "r²SCAN relaxation, 6 runs (76 to 81 atoms): 21 to 84 s each on 16 vCPUs (AMD EPYC, Intel Xeon).", "r²SCAN single point, 6 runs (76 to 81 atoms): 6 to 17 s each on 16 vCPUs (AMD EPYC, Intel Xeon).", "HSE06 single point, 6 runs (76 to 81 atoms): 15 to 33 s each on 16 vCPUs (AMD EPYC, Intel Xeon)."]}